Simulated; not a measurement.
{"series": "Selective deposition: each precursor on a layer of Si(nPr)(OMe)₃ [trimethoxy(propyl)silane] on amorphous HfO₂ with 6.7 OH per nm²", "what_changes": "the precursor", "about": "These values are gathered from the members' own records, and the series may have further members that aren't given here. A pair of members is compared in the methods that have both. The methods disagree on it if two put it in opposite orders, each by more than any stated margin, and it's otherwise too close to tell if one is within that margin. Signs are counted likewise. A percentage is null where the mean size is within the margin. Agreement between methods doesn't show that they're right.", "quantities": [{"quantity": "the whole precursor's adsorption energy on the full layer, in eV", "methods_and_checks": ["Plane-wave PAW DFT on slabs in the DFT code. Learned potentials proposed the structures, r²SCAN+rVV10 converged them, and any other method is a single point on those. Energies have no zero-point terms. Each member has the fastest of its searched reactions, by transition-state theory at 250 °C and 10 Pa, so the sort can change along the series. A product can fall back until its by-product leaves, or until a further step uses it up, which is assumed to take a second. An H atom that splits off an arriving molecule on a metal is assumed not to return. The layer is one packing in a small periodic cell, on an ideal slab, and a missing molecule repeats in every cell. A real layer has a range of gaps, and boundaries and dirt, and can spread aside to make room. A co-reactant can also change it, as by hydrolysing a silane's remaining ligands. So these numbers don't say whether a real film grows. No barrier in a layer has been checked against a measurement. Forty cases on layers were searched again, from another seed and with twice the effort. In r²SCAN+rVV10, 76 bound states moved by 0.06 eV on average (5% of the binding), and three were lower by 0.2 to 0.9 eV. 126 reactions' tops moved by 0.15 eV (13% of their mean distance from the gas's level): 12 were lower by 0.2 to 1.3 eV, and 14 higher by 0.2 to 1.0. So the fastest rate at 250 °C moved over a hundredfold on 17 of 75 faces. Both searches share their potentials and their rules for sites, and can miss the same path. These are calculated steps on ideal slabs, and no forecast of whether or where a film grows, even where the methods agree. A rule that we built on such steps called 22 of 50 published cases of selective deposition rightly (44%), where always saying “no selectivity” gets 25."], "members": [{"member": "Hf(MeCp)₂Me(OMe) [methoxo(methyl)bis(methylcyclopentadienyl)hafnium]", "r²SCAN+rVV10": -0.83, "rev-vdW-DF2": -0.72, "optB88-vdW": -1.1, "HSE06-D3(BJ)": -0.84, "ωB97M-V": -0.98}, {"member": "Hf(OtBu)₄ [tetrakis(tert-butoxo)hafnium]", "r²SCAN+rVV10": -0.92, "rev-vdW-DF2": -0.81, "optB88-vdW": -1.28, "HSE06-D3(BJ)": -0.95, "ωB97M-V": -1.05}, {"member": "HfCl₄ [hafnium tetrachloride]", "note": "It binds more strongly beyond a barrier to its entry.", "r²SCAN+rVV10": -1.09, "rev-vdW-DF2": -0.86, "optB88-vdW": -1.16, "HSE06-D3(BJ)": -1.1, "ωB97M-V": -1.3}, {"member": "HfCp(NMe₂)₃ [(cyclopentadienyl)tris(dimethylamido)hafnium]", "r²SCAN+rVV10": -0.72, "rev-vdW-DF2": -0.61, "optB88-vdW": -0.93, "HSE06-D3(BJ)": -0.73, "ωB97M-V": -0.82}, {"member": "HfCp₂Me₂ [bis(cyclopentadienyl)dimethylhafnium]", "r²SCAN+rVV10": -0.66, "rev-vdW-DF2": -0.6, "optB88-vdW": -0.89, "HSE06-D3(BJ)": -0.73, "ωB97M-V": -0.79}, {"member": "HfI₄ [hafnium tetraiodide]", "r²SCAN+rVV10": -0.54, "rev-vdW-DF2": -0.48, "optB88-vdW": -0.74, "HSE06-D3(BJ)": -0.78, "ωB97M-V": -0.66}, {"member": "MoCl₅ [molybdenum pentachloride]", "r²SCAN+rVV10": -0.65, "rev-vdW-DF2": -0.59, "optB88-vdW": -0.83, "HSE06-D3(BJ)": -0.58}, {"member": "MoO₂Cl₂ [dichlorodioxomolybdenum]", "r²SCAN+rVV10": -0.39, "rev-vdW-DF2": -0.34, "optB88-vdW": -0.52, "HSE06-D3(BJ)": -0.49}, {"member": "Ru(tmm)(CO)₃ [tricarbonyl(trimethylenemethane)ruthenium]", "r²SCAN+rVV10": -0.54, "rev-vdW-DF2": -0.43, "optB88-vdW": -0.67, "HSE06-D3(BJ)": -0.51, "ωB97M-V": -0.59}]}, {"quantity": "the energy of the fastest reaction's top on the full layer, from the reactants, in eV"}, {"quantity": "the whole precursor's adsorption energy on the layer with one molecule missing, in eV", "methods_and_checks": ["Plane-wave PAW DFT on slabs in the DFT code. Learned potentials proposed the structures, r²SCAN+rVV10 converged them, and any other method is a single point on those. Energies have no zero-point terms. Each member has the fastest of its searched reactions, by transition-state theory at 250 °C and 10 Pa, so the sort can change along the series. A product can fall back until its by-product leaves, or until a further step uses it up, which is assumed to take a second. An H atom that splits off an arriving molecule on a metal is assumed not to return. The layer is one packing in a small periodic cell, on an ideal slab, and a missing molecule repeats in every cell. A real layer has a range of gaps, and boundaries and dirt, and can spread aside to make room. A co-reactant can also change it, as by hydrolysing a silane's remaining ligands. So these numbers don't say whether a real film grows. No barrier in a layer has been checked against a measurement. Forty cases on layers were searched again, from another seed and with twice the effort. In r²SCAN+rVV10, 76 bound states moved by 0.06 eV on average (5% of the binding), and three were lower by 0.2 to 0.9 eV. 126 reactions' tops moved by 0.15 eV (13% of their mean distance from the gas's level): 12 were lower by 0.2 to 1.3 eV, and 14 higher by 0.2 to 1.0. So the fastest rate at 250 °C moved over a hundredfold on 17 of 75 faces. Both searches share their potentials and their rules for sites, and can miss the same path. These are calculated steps on ideal slabs, and no forecast of whether or where a film grows, even where the methods agree. A rule that we built on such steps called 22 of 50 published cases of selective deposition rightly (44%), where always saying “no selectivity” gets 25."], "members": [{"member": "Hf(MeCp)₂Me(OMe) [methoxo(methyl)bis(methylcyclopentadienyl)hafnium]", "r²SCAN+rVV10": -1.11, "rev-vdW-DF2": -0.97, "optB88-vdW": -1.37, "HSE06-D3(BJ)": -1.21, "ωB97M-V": -1.27}, {"member": "Hf(OtBu)₄ [tetrakis(tert-butoxo)hafnium]", "r²SCAN+rVV10": -1.15, "rev-vdW-DF2": -1.02, "optB88-vdW": -1.58, "HSE06-D3(BJ)": -1.21, "ωB97M-V": -1.29}, {"member": "HfCl₄ [hafnium tetrachloride]", "r²SCAN+rVV10": -1.71, "rev-vdW-DF2": -1.47, "optB88-vdW": -1.79, "HSE06-D3(BJ)": -1.97, "ωB97M-V": -1.86}, {"member": "HfCp(NMe₂)₃ [(cyclopentadienyl)tris(dimethylamido)hafnium]", "r²SCAN+rVV10": -1.06, "rev-vdW-DF2": -0.92, "optB88-vdW": -1.33, "HSE06-D3(BJ)": -1.13, "ωB97M-V": -1.18}, {"member": "HfCp₂Me₂ [bis(cyclopentadienyl)dimethylhafnium]", "r²SCAN+rVV10": -1.04, "rev-vdW-DF2": -0.91, "optB88-vdW": -1.27, "HSE06-D3(BJ)": -1.15, "ωB97M-V": -1.19}, {"member": "HfI₄ [hafnium tetraiodide]", "r²SCAN+rVV10": -1.37, "rev-vdW-DF2": -1.17, "optB88-vdW": -1.54, "HSE06-D3(BJ)": -1.87, "ωB97M-V": -1.72}, {"member": "MoO₂Cl₂ [dichlorodioxomolybdenum]", "r²SCAN+rVV10": -1.52, "rev-vdW-DF2": -1.27, "optB88-vdW": -1.56, "HSE06-D3(BJ)": -1.64, "ωB97M-V": -1.52}, {"member": "Ru(tmm)(CO)₃ [tricarbonyl(trimethylenemethane)ruthenium]", "r²SCAN+rVV10": -0.7, "rev-vdW-DF2": -0.61, "optB88-vdW": -0.9, "HSE06-D3(BJ)": -0.75, "ωB97M-V": -0.73}]}, {"quantity": "the energy of the fastest reaction's top on the layer with one molecule missing, from the reactants, in eV"}]}